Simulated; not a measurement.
{"reaction": "SiH(CH3)3 + H2 → SiH2(CH3)2 + CH4", "what": "Hydrogenolysis in the gas: one H of H2 takes the place of CH3 on Si, and that leaves with the other.", "about": "One reaction of two uncharged molecules in the gas. The first is a precursor for atomic layer or chemical vapour deposition, a fragment of one or the product of its earlier exchanges, and the other a co-reactant, etchant, by-product or radical that it may meet. Such reactions run where doses overlap, and are only analogues of those on a surface. The reaction was listed by rule, so the same pair may react faster in another way, and its molecules may never have been made. Each is taken as a monomer, though some, such as BH3 and many of Al's, dimerise. Formulas show which atoms are joined, and no multiple bonds.", "method": {"program": "PySCF 2.15.1, in Gaussian basis sets with density fitting. Elements beyond Kr have scalar-relativistic core potentials, and lighter ones no relativity.", "search": "The learned potential OrbMol-v2 searched each molecule's shapes, conformers and spins. It sought the path from random guesses with the bonds half made, and by drawing the free molecules together, and followed each saddle down on both sides. Isomers of one complex are taken to interconvert freely.", "structures": "The lowest few forms of each molecule and the lowest path's saddles were relaxed in ωB97X-D3(BJ), in def2-TZVP with def2-SVP on C and H. So were that path's intermediates, and the reactants' complex and the deepest one where the potential binds them by over 34 kJ/mol, in one whole spin. That functional also gave the harmonic vibrations (by finite differences), the dipoles, the Mayer bond orders and the Hirshfeld charges, whose free atoms are spherical, spin-restricted Hartree–Fock ones.", "energies": "Single points on those structures in def2-TZVPD, with no counterpoise correction. ωB97M-V is the main method, and each molecule has the spin that is lowest in it. Open shells are unrestricted, and so is a singlet saddle, pair's complex or molecule with a partly filled d shell, where ωB97X-D3(BJ) finds that lower. Those states were tested for stability only in that functional, from which the others start. The d⁰ molecules of Cr, Ru and Os were tested too, unless a doubt says otherwise, but are taken as open shells only where all four functionals prefer that by 8 kJ/mol or more, since exact exchange favours it. Other singlet molecules are restricted and untested. r²SCAN has no exact exchange, and usually puts barriers too low. Spin–orbit coupling is left out, but for the levels of free O, OH and halogen atoms, which are from separate first-order PBE0 runs in our DFT code.", "CCSD(T)": "On restricted Hartree–Fock orbitals with a frozen core, in def2-TZVPP, plus MP2's change on going to def2-QZVPP. It isn't extrapolated to a complete basis. Transition metals' outer s and p shells, and the d shells of Ga to Br and In to I, are correlated in these valence bases with no counterpoise correction, which overbinds their saddles and complexes (by up to 26 kJ/mol, or 39%, in a few tests in MP2).", "thermal_terms": "Ideal gases at 1 bar, of rigid rotors with unscaled harmonic vibrations, each in one conformer. The entropy of modes under about 100 cm⁻¹ is damped by Grimme's formula. All the methods share these terms.", "rates": "Transition-state theory from the free reactants over each saddle, with Eckart's tunnelling. That is in series with their meeting, as hard spheres 5 Å across, and with the products' parting, by detailed balance with such a meeting (or for a single product, with its falling apart at kT/h). They're forward rates, in the limit of high pressure, with any complex in a steady state. An error of 10 kJ/mol changes one eightfold at 300 °C. The shared entropies' error can be tenfold too, and isn't in the spread."}, "known_errors": ["Against measurements on small molecules, ωB97M-V missed three of our five marks. Its reaction enthalpies are off by 7 kJ/mol on average (8%) in 27 cases with no transition metal, which passed, and by 20 (24%) in 14 with one, which missed. Its 16 rates of abstraction are off threefold on average, which passed. Its 12 other rates are off twentyfold, and their changes between like cases by 106%, which missed. The worst are its only two of transition metals: Ti(NMe2)4 with NH3 is ten million times too slow, for no known reason, and Fe(CO)4 with H2, which changes spin, 20,000 times too fast. Its 20 activation energies are off by 7 kJ/mol (42%), which missed. In that order CCSD(T), which lacks that Ti case, is off by 6%, 16%, elevenfold, eightfold and 21%. Four more cases have no calculated rate. Nearly all the rates are of silanes and germanes, and none is of Mo, W, Ru, Rh or Ir, nor of an exchange between centres, a silylation, an addition to an oxo or a transfer of O.", "In 47 random cases with a rate, most of them small, a separate search from other random starts gave one over ten times higher in 1 (2%), by 300,000 times, and over ten times lower in 2.", "DFT refines only the potential's lowest saddle for a stage, unless that fails. "], "molecules": {"SiH(CH3)3": {"spin": "singlet", "reacting_bonds": ["Si–C 1.87 Å, order 1.11"], "charges_e": ["Si +0.36"], "dipole_D": 0.64, "symmetry_number": 3}, "H2": {"spin": "singlet", "reacting_bonds": ["H–H 0.76 Å, order 1.00"], "dipole_D": 0.0, "symmetry_number": 2}, "SiH2(CH3)2": {"spin": "singlet", "reacting_bonds": ["Si–H 1.49 Å, order 0.95"], "charges_e": ["Si +0.34"], "dipole_D": 0.83, "symmetry_number": 2}, "CH4": {"spin": "singlet", "reacting_bonds": ["H–C 1.10 Å, order 1.00"], "dipole_D": 0.0, "symmetry_number": 12}}, "reaction_enthalpy_at_298_K_kJ_mol": {"ωB97M-V": -11.9, "PW6B95-D3(BJ)": -15.3, "PBE0-D3(BJ)": -13.0, "r²SCAN-D4": -10.5, "CCSD(T)": -13.1, "range": "4.8 kJ/mol, 38% of their mean size", "signs": "agree"}, "of_which_zero_point_kJ_mol": 15.5, "reaction_entropy_at_298_K_J_mol_K": 22.2, "ωB97M-V_reaction_free_energy_at_1_bar_kJ_mol": {"100 °C": -20.1, "200 °C": -21.7, "300 °C": -22.9, "400 °C": -23.7}, "paths": [{"whole_spin": "singlet", "tries": 128, "path": "The lowest found. A lower one may exist.", "stages": [{"saddle_between": "the reactants' complex and the products' complex, by descents on the potential, whose saddle is like this one", "imaginary_mode_cm-1": "1528i", "enthalpy_over_the_free_reactants_at_298_K_kJ_mol": {"ωB97M-V": 295.1, "PW6B95-D3(BJ)": 289.2, "PBE0-D3(BJ)": 275.2, "r²SCAN-D4": 276.7, "CCSD(T)": 302.3, "range": "27.1 kJ/mol, 9% of their mean size", "signs": "agree"}, "of_which_zero_point_kJ_mol": 11.4, "entropy_at_298_K_J_mol_K": -111.5, "parting": ["Si–C 2.19 Å, order 0.56", "H–H 1.13 Å, order 0.34"], "forming": ["Si–H 1.76 Å, order 0.42", "H–C 1.35 Å, order 0.38"], "other_bonds_between_the_two": ["Si–H 1.66 Å, order 0.31"], "charge_on_the_first_reactants_atoms_e": 0.04, "structure_Å": "C 0.00 0.00 0.00; H 0.95 0.48 -0.29; H -0.49 -0.43 -0.89; H 0.25 -0.83 0.68; Si -1.09 1.23 0.88; H -0.07 2.09 1.60; C -1.70 0.78 2.94; H -2.50 0.14 3.37; H -0.73 0.41 3.29; H -1.86 1.82 3.26; C -2.08 2.52 -0.05; H -2.86 2.94 0.60; H -1.42 3.35 -0.36; H -2.58 2.09 -0.94; H -2.19 0.35 1.75; H -2.44 0.12 0.67"}]}], "rates": {"°C": [100, 200, 300, 400], "log10_rate_constant_cm3_per_molecule_and_s": {"ωB97M-V": [-52.6, -44.3, -38.7, -34.7], "PW6B95-D3(BJ)": [-51.8, -43.6, -38.2, -34.3], "PBE0-D3(BJ)": [-49.8, -42.1, -36.9, -33.2], "r²SCAN-D4": [-50.0, -42.2, -37.0, -33.3], "CCSD(T)": [-53.6, -45.1, -39.4, -35.3], "range": [3.8, 3.0, 2.5, 2.1]}, "ωB97M-V_log10_chance_per_collision": [-43.8, -35.5, -30.0, -26.1], "ωB97M-V_limited_at_300_°C_by": "a saddle", "ωB97M-V_tunnelling_factor_at_the_highest_saddle": [9.5, 3.1, 2.0, 1.6]}, "run_times": ["search over shapes, conformers and spins, with the learned potential OrbMol-v2, 4 runs (2 to 14 atoms): 9 to 17 s each on 4 vCPUs (Intel Xeon).", "ωB97X-D3(BJ) relaxations and vibrations, and single points in four functionals, in PySCF, 4 runs (2 to 14 atoms): 8 to 213 s each on 4 vCPUs (AMD EPYC).", "search for a reaction's path, with the learned potential OrbMol-v2, 2 runs (16 atoms): 390 to 483 s each on 16 vCPUs (AMD EPYC).", "ωB97X-D3(BJ) saddle search and vibrations, and single points in four functionals, in PySCF (16 atoms): 556 s on 4 vCPUs (Intel Xeon).", "CCSD(T) in a triple-zeta basis, and MP2 in that and a quadruple-zeta one, in PySCF, 3 runs (11 to 16 atoms): 155 to 723 s each on 8 vCPUs (AMD EPYC, Intel Xeon).", "CCSD(T) in a triple-zeta basis, and MP2 in that and a quadruple-zeta one, in PySCF, 2 runs (2 to 5 atoms): 4 to 7 s each on 4 vCPUs (AMD EPYC)."]}